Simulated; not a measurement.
{"material": "I4/mmm BaO₂(110) on I-42d AgInS₂(110)", "family": "junctions of semiconductors and insulators", "design": {"substrate": "AgInS2", "film": "BaO2", "fit": 1}, "method": "One abrupt interface between two stoichiometric slabs in vacuum, at 0 K, with the film strained to the substrate. Indices are on the axes of each space group's standard setting. Each crystal was relaxed beforehand in r²SCAN+rVV10 in VASP. The learned potential PET-MAD ranked its faces and endings, and with D3 chose the arrangement, and but for magnetic metals and some other magnets set the film's thinning and inner displacements and each slab's far face, which DFT holds as they are. r²SCAN+rVV10 in our DFT code (PAW, 480 eV, dipole correction) relaxed up to 6 Å on each side of the interface, and the same atoms of each slab alone, for up to three pairs of endings. The values are those of the pair with the highest work of separation less the cost of its two cuts, which is the potential's less what the bare slabs gain in DFT. Band edges are those of the unstrained bulk crystals in HSE06, plus any spin–orbit shift from r²SCAN in VASP, lined up by the atoms' potentials in each slab's middle, and followed to the interface along any field there.", "check_against_measurements": {"summary": "The valence offsets were compared with published measurements on 103 pairs, whatever face was measured, and the conduction offsets on 40, many of them derived from measured gaps. They were 0.91 and 0.93 eV off (root mean square). Half of the valence offsets were within 0.38 eV, but 19 missed by over 1 eV, and the worst by 3.9 eV. Sorted afterwards, those with a face that is said to be made neutral by a partly filled plane, or with a warning of a field, did no better than predicting no change, and those with a gap of over 6 eV were about 1.2 eV off. The work and the dipole are unchecked. About a fifth of the library was added after this comparison: most of its magnets, ordered alloys and semimetals, every crystal of over 24 atoms, and those with Pr, Nd or a noble gas.", "properties": {"valence offset": {"bar": "missed, with a mean error in a change of 0.92 eV, against a bar of 0.35 and 1.76 for predicting no change", "least_change_taken_as_resolved": "0.95 eV"}, "conduction offset": {"bar": "missed, with a mean error in a change of 0.70 eV, against a bar of 0.35 and 1.42 for predicting no change", "least_change_taken_as_resolved": "0.95 eV"}}}, "known_limit": "Our DFT code often warns that a k-mesh, which is shifted off Γ, lacks the crystal's symmetry. For 107 bulk crystals with that warning, the HSE06 gaps were within 0.1 eV of VASP's. Its effect on the slabs is untested.", "warnings": ["Nothing tests how far the two crystals would react in time, or whether this interface could be grown. Other faces, endings or oxygen contents can give very different values."], "caution": "Some of these results are doubtful; see the notes after them.", "substrate": {"formula": "AgInS2", "space_group": "I-42d", "lattice_lengths_A": [5.877, 5.877, 11.228], "face": "(110)", "cells_in_the_ending": 1, "outer_planes_before_relaxing": "AgInS₂, AgInS₂ at 2.1 Å", "on_the_relaxed_bare_face": "each element's outermost atom lies at a depth of 0.0 Å for S, 1.0 Å for In and 1.0 Å for Ag", "hse06_gap_eV": 1.45, "r2scan_rvv10_gap_without_spin_orbit_coupling_eV": 0.78, "spin_orbit_coupling_included": true, "bare_ionisation_energy_eV": 6.36, "bare_electron_affinity_eV": 4.9}, "film": {"formula": "BaO2", "space_group": "I4/mmm", "lattice_lengths_A": [3.79, 3.79, 6.813], "face": "(110)", "cells_in_the_ending": 1, "outer_planes_before_relaxing": "BaO₂, BaO₂ at 2.7 Å", "on_the_relaxed_bare_face": "each element's outermost atom lies at a depth of 0.0 Å for Ba and 0.0 Å for O", "note": "The lattice lengths are the unstrained crystal's, and the bare levels the strained film's.", "hse06_gap_eV": 3.86, "r2scan_rvv10_gap_without_spin_orbit_coupling_eV": 2.68, "spin_orbit_coupling_included": true, "bare_ionisation_energy_eV": 4.5, "bare_electron_affinity_eV": 0.65}, "fit": "5 cells of BaO₂(110) on 2 of AgInS₂(110), with [001] along [1-11], in 93.3 Å² and 193 atoms; the film is strained by +3.7% and −1.5% in the plane and −0.2% along its normal", "values": {"valence_offset_eV": -0.71, "conduction_offset_eV": 1.69, "work_of_separation_J_per_m2": 0.64, "shortest_distance_across_A": 2.12, "interface_dipole_eV": -2.57, "alignment": "straddling (type I), with the lower conduction edge in AgInS₂ and the higher valence edge in AgInS₂"}, "standard_errors": {}, "definitions": {"valence_offset_eV": "The film's valence edge less the substrate's.", "conduction_offset_eV": "The film's conduction edge less the substrate's.", "work_of_separation_J_per_m2": "The energy to part the interface into two relaxed slabs, with the film still strained.", "shortest_distance_across_A": "The shortest distance between an atom of the substrate and one of the film.", "interface_dipole_eV": "How far joining raises the film's levels against the substrate's, from where a common vacuum level puts them."}, "search": ["the learned potential PET-MAD, with D3's dispersion, relaxed 32 placings, and has a work of separation of 0.64 J/m² for this one", "AgInS₂ ends, before relaxing and in one cell of its face, in AgInS₂, AgInS₂ at 2.1 Å", "BaO₂ ends, before relaxing and in one cell of its face, in BaO₂, BaO₂ at 2.7 Å"], "other_endings": [], "bonding": "shortest distance across 2.12 Å (O–In, the film's atom first); contacts within 1.17 times their covalent radii and 0.7 Å of both atoms' shortest: O–In 2.1 per nm² at 2.12–2.21 Å, Ba–S 4.3 per nm² at 3.04–3.46 Å", "structure": {"cell_A": [[6.985, 0.0, 0.0], [2.905, 13.36, 0.0], [0.0, 0.0, 53.76]], "symbols": "S Ag In S S Ag In S S Ag In S S Ag In S S Ag In S S Ag In S S Ag In S S Ag In S S Ag In S S Ag In S S Ag In S S Ag In S S Ag In S S Ag In S S Ag In S S Ag In S S Ag In S S Ag In S S Ag In S S Ag In S S Ag In S S Ag In S Ba O O Ba O O Ba O O Ba O O Ba O O Ba O O Ba O O Ba O O Ba O O Ba O O Ba O O Ba O O Ba O O Ba O O Ba O O Ba O O Ba O O Ba O O Ba O O Ba O O Ba O O Ba O O Ba O O Ba O O Ba O O Ba O O Ba O O Ba O O Ba O O Ba O O Ba O O Ba O O Ba O O Ba O O Ba O O", "substrate_atoms": 88, "positions_from_the_learned_potential_A": [[2.33, 0.76, 6.75], [2.69, 2.94, 7.8], [3.34, 13.14, 7.76], [4.9, 4.12, 7.26], [5.76, 0.76, 9.27], [3.2, 0.15, 9.02], [5.97, 3.22, 9.28], [1.25, 4.23, 9.39], [4.82, 4.1, 11.31], [2.93, 13.32, 11.38], [2.47, 3.36, 11.36], [2.4, 0.87, 11.37], [1.37, 4.21, 13.39], [5.96, 3.34, 13.43], [3.49, 0.0, 13.43], [5.83, 0.8, 13.48], [2.34, 0.8, 15.47], [2.47, 3.34, 15.51], [6.98, 0.0, 15.51], [4.86, 4.21, 15.55], [5.88, 0.87, 17.55], [3.49, 0.0, 17.59], [5.96, 3.34, 17.59], [1.32, 4.14, 17.63], [4.81, 4.14, 19.62], [6.98, 0.0, 19.67], [2.47, 3.34, 19.67], [2.39, 0.87, 19.71], [1.37, 4.21, 21.7], [5.96, 3.34, 21.74], [3.49, 0.0, 21.74], [5.83, 0.8, 21.79], [2.33, 0.81, 23.78], [2.42, 3.36, 23.88], [6.97, 0.01, 23.83], [4.83, 4.2, 23.84], [5.78, 0.82, 25.85], [3.25, 0.1, 26.02], [5.88, 3.29, 25.9], [1.21, 4.15, 25.97], [4.72, 4.28, 27.83], [3.4, 13.22, 27.42], [2.39, 3.42, 28.01], [2.52, 0.99, 28.23], [7.27, 7.44, 6.75], [7.64, 9.62, 7.8], [5.38, 6.46, 7.76], [2.86, 10.8, 7.26], [3.72, 7.44, 9.27], [8.14, 6.83, 9.02], [3.93, 9.9, 9.28], [6.2, 10.91, 9.39], [2.78, 10.78, 11.31], [4.97, 6.64, 11.38], [7.42, 10.04, 11.36], [7.35, 7.55, 11.37], [6.31, 10.89, 13.39], [3.92, 10.02, 13.43], [8.44, 6.68, 13.43], [3.79, 7.48, 13.48], [7.28, 7.48, 15.47], [7.42, 10.02, 15.51], [4.94, 6.68, 15.51], [2.82, 10.89, 15.55], [3.84, 7.55, 17.55], [8.44, 6.68, 17.59], [3.92, 10.02, 17.59], [6.26, 10.82, 17.63], [2.77, 10.82, 19.62], [4.94, 6.68, 19.67], [7.42, 10.02, 19.67], [7.33, 7.55, 19.71], [6.31, 10.89, 21.7], [3.92, 10.02, 21.74], [8.44, 6.68, 21.74], [3.79, 7.48, 21.79], [7.23, 7.6, 23.68], [7.48, 10.16, 23.85], [4.95, 6.67, 23.8], [2.94, 10.9, 23.93], [3.8, 7.6, 25.79], [8.35, 6.68, 25.69], [4.14, 10.05, 25.93], [6.47, 10.87, 26.09], [3.07, 10.77, 28.05], [5.49, 6.68, 27.35], [7.8, 9.74, 27.85], [7.7, 7.35, 28.03], [7.93, 12.33, 47.01], [3.7, 12.3, 46.99], [5.19, 12.35, 47.0], [4.44, 12.33, 44.38], [7.19, 12.3, 44.41], [8.68, 12.36, 44.42], [1.42, 1.64, 41.71], [3.7, 12.28, 41.71], [5.19, 12.39, 41.71], [4.45, 12.33, 39.03], [7.2, 12.28, 39.03], [8.68, 12.39, 39.04], [1.42, 1.64, 36.36], [3.7, 12.28, 36.36], [5.19, 12.39, 36.36], [4.42, 12.3, 33.71], [7.18, 12.28, 33.66], [8.66, 12.33, 33.65], [1.43, 1.5, 31.07], [3.65, 12.25, 31.18], [5.13, 12.31, 31.2], [4.56, 9.65, 47.01], [7.31, 9.63, 46.99], [8.8, 9.68, 47.0], [8.05, 9.66, 44.38], [3.82, 9.63, 44.41], [5.31, 9.69, 44.42], [7.94, 12.33, 41.71], [7.31, 9.6, 41.71], [8.8, 9.72, 41.71], [8.06, 9.66, 39.03], [3.82, 9.6, 39.03], [5.3, 9.72, 39.04], [7.94, 12.33, 36.36], [7.31, 9.6, 36.36], [8.8, 9.72, 36.36], [8.03, 9.68, 33.67], [3.81, 9.61, 33.6], [5.3, 9.69, 33.62], [7.87, 12.54, 30.93], [7.03, 10.34, 29.75], [7.67, 9.71, 30.94], [8.17, 6.98, 47.01], [3.94, 6.96, 46.99], [5.42, 7.01, 47.0], [4.68, 6.98, 44.38], [7.43, 6.96, 44.41], [1.93, 7.02, 44.42], [4.56, 9.66, 41.71], [3.94, 6.93, 41.71], [5.42, 7.04, 41.71], [4.68, 6.99, 39.03], [7.43, 6.93, 39.03], [1.93, 7.04, 39.04], [4.56, 9.66, 36.36], [3.94, 6.93, 36.36], [5.42, 7.04, 36.36], [4.69, 7.0, 33.66], [7.45, 6.94, 33.62], [1.95, 7.03, 33.66], [4.75, 9.67, 30.86], [3.97, 6.98, 31.07], [5.45, 7.03, 31.13], [4.79, 4.31, 47.01], [7.55, 4.29, 46.99], [2.05, 4.34, 47.0], [1.3, 4.31, 44.38], [4.05, 4.28, 44.41], [5.54, 4.35, 44.42], [8.17, 6.99, 41.71], [7.55, 4.26, 41.71], [2.05, 4.37, 41.71], [1.31, 4.31, 39.03], [4.06, 4.26, 39.03], [5.54, 4.37, 39.04], [8.17, 6.99, 36.36], [7.55, 4.26, 36.36], [2.05, 4.37, 36.36], [1.32, 4.3, 33.74], [4.07, 4.3, 33.62], [5.57, 4.36, 33.65], [8.31, 6.86, 30.96], [0.92, 4.21, 30.9], [2.15, 4.25, 30.04], [1.42, 1.64, 47.01], [4.17, 1.62, 46.99], [5.66, 1.66, 47.0], [4.91, 1.64, 44.38], [0.68, 1.61, 44.41], [2.17, 1.68, 44.42], [4.8, 4.31, 41.71], [4.17, 1.59, 41.71], [5.66, 1.7, 41.71], [4.92, 1.64, 39.03], [0.68, 1.59, 39.03], [2.16, 1.7, 39.04], [4.8, 4.31, 36.36], [4.17, 1.59, 36.36], [5.66, 1.7, 36.36], [4.93, 1.64, 33.72], [0.68, 1.65, 33.74], [2.17, 1.71, 33.69], [4.94, 4.32, 30.94], [4.22, 1.74, 31.21], [5.69, 1.74, 31.14]], "relaxed_positions_A": [[2.33, 0.76, 6.75], [2.69, 2.94, 7.8], [3.34, 13.14, 7.76], [4.9, 4.12, 7.26], [5.76, 0.76, 9.27], [3.2, 0.15, 9.02], [5.97, 3.22, 9.28], [1.25, 4.23, 9.39], [4.82, 4.1, 11.31], [2.93, 13.32, 11.38], [2.47, 3.36, 11.36], [2.4, 0.87, 11.37], [1.37, 4.21, 13.39], [5.96, 3.34, 13.43], [3.49, 0.0, 13.43], [5.83, 0.8, 13.48], [2.34, 0.8, 15.47], [2.47, 3.34, 15.51], [6.98, 0.0, 15.51], [4.86, 4.21, 15.55], [5.88, 0.87, 17.55], [3.49, 0.0, 17.59], [5.96, 3.34, 17.59], [1.32, 4.14, 17.63], [4.81, 4.14, 19.62], [6.98, 0.0, 19.67], [2.47, 3.34, 19.67], [2.39, 0.87, 19.71], [1.37, 4.21, 21.7], [5.96, 3.34, 21.74], [3.49, 0.0, 21.74], [5.83, 0.8, 21.79], [2.33, 0.81, 23.78], [2.42, 3.37, 23.88], [6.97, 0.01, 23.83], [4.83, 4.2, 23.84], [5.79, 0.81, 25.86], [3.26, 0.1, 26.03], [5.87, 3.29, 25.9], [1.2, 4.14, 25.98], [4.71, 4.29, 27.82], [3.43, 13.23, 27.43], [2.39, 3.41, 28.02], [2.55, 0.99, 28.24], [7.27, 7.44, 6.75], [7.64, 9.62, 7.8], [5.38, 6.46, 7.76], [2.86, 10.8, 7.26], [3.72, 7.44, 9.27], [8.14, 6.83, 9.02], [3.93, 9.9, 9.28], [6.2, 10.91, 9.39], [2.78, 10.78, 11.31], [4.97, 6.64, 11.38], [7.42, 10.04, 11.36], [7.35, 7.55, 11.37], [6.31, 10.89, 13.39], [3.92, 10.02, 13.43], [8.44, 6.68, 13.43], [3.79, 7.48, 13.48], [7.28, 7.48, 15.47], [7.42, 10.02, 15.51], [4.94, 6.68, 15.51], [2.82, 10.89, 15.55], [3.84, 7.55, 17.55], [8.44, 6.68, 17.59], [3.92, 10.02, 17.59], [6.26, 10.82, 17.63], [2.77, 10.82, 19.62], [4.94, 6.68, 19.67], [7.42, 10.02, 19.67], [7.33, 7.55, 19.71], [6.31, 10.89, 21.7], [3.92, 10.02, 21.74], [8.44, 6.68, 21.74], [3.79, 7.48, 21.79], [7.24, 7.59, 23.69], [7.48, 10.16, 23.85], [4.95, 6.67, 23.8], [2.93, 10.9, 23.92], [3.82, 7.59, 25.8], [8.36, 6.67, 25.7], [4.13, 10.04, 25.93], [6.46, 10.87, 26.08], [3.06, 10.78, 28.04], [5.48, 6.69, 27.39], [7.8, 9.74, 27.86], [7.71, 7.35, 28.03], [7.93, 12.33, 47.01], [3.7, 12.3, 46.98], [5.18, 12.35, 46.99], [4.44, 12.33, 44.37], [7.19, 12.3, 44.4], [8.68, 12.37, 44.41], [1.42, 1.64, 41.7], [3.7, 12.28, 41.7], [5.18, 12.39, 41.7], [4.44, 12.33, 39.02], [7.19, 12.28, 39.02], [8.67, 12.39, 39.03], [1.42, 1.64, 36.35], [3.7, 12.28, 36.35], [5.18, 12.39, 36.35], [4.41, 12.3, 33.7], [7.17, 12.28, 33.67], [8.66, 12.33, 33.65], [1.42, 1.5, 31.08], [3.64, 12.25, 31.18], [5.13, 12.32, 31.2], [4.55, 9.65, 47.01], [7.31, 9.63, 46.98], [8.79, 9.68, 46.99], [8.05, 9.66, 44.37], [3.81, 9.63, 44.4], [5.3, 9.69, 44.41], [7.93, 12.33, 41.7], [7.31, 9.6, 41.7], [8.79, 9.72, 41.7], [8.05, 9.66, 39.02], [3.82, 9.6, 39.02], [5.3, 9.72, 39.03], [7.93, 12.33, 36.35], [7.31, 9.6, 36.35], [8.79, 9.72, 36.35], [8.02, 9.68, 33.65], [3.81, 9.61, 33.59], [5.29, 9.69, 33.62], [7.85, 12.55, 30.93], [7.04, 10.35, 29.75], [7.66, 9.73, 30.95], [8.16, 6.98, 47.01], [3.93, 6.96, 46.98], [5.42, 7.01, 46.99], [4.67, 6.98, 44.37], [7.42, 6.96, 44.4], [1.93, 7.02, 44.41], [4.56, 9.66, 41.7], [3.93, 6.93, 41.7], [5.42, 7.04, 41.7], [4.68, 6.99, 39.02], [7.43, 6.93, 39.02], [1.92, 7.04, 39.03], [4.56, 9.66, 36.35], [3.93, 6.93, 36.35], [5.42, 7.04, 36.35], [4.69, 7.0, 33.65], [7.45, 6.93, 33.62], [1.95, 7.03, 33.67], [4.75, 9.68, 30.86], [3.98, 6.97, 31.07], [5.47, 7.03, 31.14], [4.79, 4.31, 47.01], [7.54, 4.29, 46.98], [2.04, 4.34, 46.99], [1.3, 4.31, 44.37], [4.05, 4.28, 44.4], [5.54, 4.35, 44.41], [8.17, 6.99, 41.7], [7.54, 4.26, 41.7], [2.04, 4.37, 41.7], [1.3, 4.32, 39.02], [4.05, 4.26, 39.02], [5.53, 4.37, 39.03], [8.17, 6.99, 36.35], [7.54, 4.26, 36.35], [2.04, 4.37, 36.35], [1.32, 4.3, 33.73], [4.07, 4.3, 33.61], [5.56, 4.35, 33.65], [8.32, 6.85, 30.97], [0.93, 4.21, 30.92], [2.13, 4.25, 30.04], [1.41, 1.64, 47.01], [4.17, 1.62, 46.98], [5.65, 1.67, 46.99], [4.91, 1.64, 44.37], [0.67, 1.61, 44.4], [2.16, 1.68, 44.41], [4.79, 4.32, 41.7], [4.17, 1.59, 41.7], [5.65, 1.7, 41.7], [4.91, 1.64, 39.02], [0.68, 1.59, 39.02], [2.16, 1.7, 39.03], [4.79, 4.32, 36.35], [4.17, 1.59, 36.35], [5.65, 1.7, 36.35], [4.93, 1.64, 33.71], [0.68, 1.65, 33.74], [2.16, 1.71, 33.71], [4.95, 4.33, 30.94], [4.21, 1.75, 31.22], [5.69, 1.75, 31.14]], "largest_force_eV_per_A": 0.031}, "notes_on_the_results": {"warnings": ["The joined cell has rearranged, moving an atom of O in BaO₂ by 1.5 Å, and another search could end elsewhere."]}, "run_times": ["structure search with the learned potential PET-MAD and D3 (193 atoms): 365 s on 16 vCPUs (AMD EPYC).", "r²SCAN+rVV10 potentials and edges of a bulk crystal in our DFT code, 2 runs (3 to 8 atoms): 4 to 7 s each on 16 vCPUs (AMD EPYC, Intel Xeon).", "HSE06 band edges of a bulk crystal in our DFT code, 2 runs (3 to 8 atoms): 8 to 20 s each on 16 vCPUs (AMD EPYC).", "r²SCAN+rVV10 relaxation of a slab in our DFT code, 3 runs (88 to 193 atoms): 114 to 905 s each on 16 vCPUs (AMD EPYC, Intel Xeon).", "r²SCAN+rVV10 single point of a slab in our DFT code, 3 runs (88 to 193 atoms): 69 to 437 s each on 16 vCPUs (AMD EPYC, Intel Xeon)."]}